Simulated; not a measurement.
{"property": "segregation of a dopant, solute or vacancy to a planar fault", "host": "GaN", "host_structure": "wurtzite", "fault": "I2 stacking fault on (0 0 0 1)", "guest": "As on a site of Ga, neutral", "series": ["Guests on sites of Ga at the I2 stacking fault on (0 0 0 1) in wurtzite GaN"], "definition": "A segregation energy is that of the cell with the guest at a site, less that with it at the reference, 12.6 Å from the fault's middle. A negative one means that the fault binds the guest. The record is for this charge alone, which needn't be the stable one.", "method": "r²SCAN, with plane waves and PAW, in a fixed periodic cell of 240 sites, in which the faults lie 26 Å apart and the guest 11.0 Å from its images. The learned potential PET-MAD, which knows no charge, relaxed 24 starts, with the guest or its neighbours pushed off each site. r²SCAN relaxed every atom, from each ideal site, and from six pushes of the guest or a neighbour, shaken and without symmetry. The plane waves faded out smoothly about a cutoff of 510 eV, with Gaussian smearing of 0.01 eV, and energies are taken to zero width. The k-mesh was 2×2×1, shifted off Γ. The DFT code's search for lower electronic states ran on each final structure, and included magnetic ones. HSE06 and PBEsol repeated the main sites as single points on r²SCAN's structures, at 480 and 480 eV. The structures were scaled by 1.000 for PBEsol, which brings the pure host to that functional's own volume. There is no spin–orbit coupling, and no vibration or temperature. Neighbours are listed out to 2.37 Å, or to 1.22 times the nearest one's distance if that is more.", "known_errors": "No segregation energy has been checked against a measurement. Wider or longer cells moved ten guests' energies by 0.003 eV (3%) on average, and at most by 0.019. A search with about three times the starts, and harder shakes, changed one of 32 cases drawn at random by over 0.01 eV: an interstitial H, by 0.08. None of those guests had a lone pair.", "doubts": ["Some of these results are doubtful; see the notes after them."], "segregation_energy_on_the_site_nearest_the_fault's_middle_eV": {"r2SCAN": -0.088, "HSE06": -0.112, "PBEsol": -0.068}, "change_in_the_fault's_energy_for_each_percent_of_those_sites_mJ_per_m2": {"about": "It's an estimate for dilute guests spread at random, with no segregation. One part sums the energies on the 4 atomic planes of Ga nearest the fault, and is uncertain by about 0.4, from the reference alone. The other is from the fault's own stress, as each per cent changes the lattice by +0.093%, taken as alike along all axes.", "r2SCAN": -0.7, "its_parts": {"from_the_lattice": 0.4}}, "relaxation_volume_at_the_reference_from_the_cell's_pressure_r2SCAN_ang3": 6.3, "clean_fault_r2SCAN": {"energy_mJ_per_m2": 52.3, "expansion_along_the_normal_ang": 0.009, "volume_for_each_site_ang3": 11.38}, "perfect_crystal_r2SCAN": {"space_group": "P6_3mc (186)", "unstrained_cell_to_which_the_indices_refer": {"a_ang": 3.184, "b_ang": 3.184, "c_ang": 5.184, "alpha": 90.0, "beta": 90.0, "gamma": 120.0}, "bulk_modulus_at_fixed_shape_and_sites_GPa": 197, "unstrained_gap_eV": 2.37}, "structures_r2SCAN": {"about": "The atoms are those nearest the guest, in Å from it, with z along the fault's normal.", "cell_ang": [[9.551, -5.514, 0.0], [0.0, 11.029, 0.0], [-1.592, -0.919, 25.93]], "at_a_height_of_0.32_ang": ["As 0.000 0.000 0.000", "N -1.553 -0.897 -0.751", "N 0.000 1.793 -0.751", "N 1.553 -0.897 -0.751", "N 0.000 0.000 2.722", "Ga 1.604 2.749 -0.017", "Ga 3.182 0.015 -0.017", "Ga -1.578 -2.763 -0.017", "Ga 1.579 -2.763 -0.017", "Ga -3.182 0.015 -0.017", "Ga -1.604 2.749 -0.017", "Ga 1.621 0.936 2.680", "Ga 0.000 -1.872 2.680", "Ga -1.621 0.936 2.680", "Ga -1.592 -0.919 -2.705", "Ga 0.000 1.839 -2.705", "Ga 1.593 -0.919 -2.705"], "at_the_reference": ["As 0.000 0.000 0.000", "N -1.552 -0.896 -0.755", "N 1.553 -0.896 -0.755", "N 0.000 1.793 -0.755", "N 0.000 0.000 2.697", "Ga 1.597 2.751 -0.019", "Ga 3.181 0.008 -0.019", "Ga -1.583 -2.758 -0.019", "Ga 1.584 -2.758 -0.019", "Ga -3.181 0.008 -0.019", "Ga -1.597 2.751 -0.019", "Ga -1.621 -0.936 2.679", "Ga 1.621 -0.936 2.679", "Ga 0.000 1.872 2.679", "Ga -1.592 -0.919 -2.706", "Ga 1.592 -0.919 -2.706", "Ga 0.000 1.838 -2.706", "N 0.000 0.000 -3.319"]}, "notes_on_the_results": {"doubts": ["The guest or a neighbour lies off its site at the reference, and some sites have another form or direction, which feels its images differently. In five such cases, the DFT code's r²SCAN energies in a cell with twice the sites differed by 0.01 to 0.04 eV (2 to 28%) at the main site, and by up to 0.09 eV at others."]}, "run_times": ["r²SCAN relaxation of the perfect crystal, in the DFT code (4 atoms): 12 s on 8 vCPUs (AMD EPYC).", "r²SCAN relaxation of a fault, with single points of it and of the perfect crystal, in the DFT code (20 atoms): 42 s on 16 vCPUs (AMD EPYC).", "a search of a guest's sites and forms on the learned potential PET-MAD (240 atoms): 197 s on 16 vCPUs (AMD EPYC).", "r²SCAN runs of the wide cell without a guest, in the DFT code, 2 runs (240 atoms): 53 to 125 s each on 16 vCPUs (AMD EPYC, Intel Xeon).", "r²SCAN relaxation and single point of a guest at one site, in the DFT code, 42 runs (240 atoms): 470 to 2,123 s each on 16 vCPUs (AMD EPYC, Intel Xeon).", "HSE06 single points on r²SCAN's structures, in the DFT code (240 atoms): 4,224 s on 32 vCPUs (AMD EPYC 9755).", "PBEsol search for the perfect crystal's volume, in the DFT code (4 atoms): 4 s on 8 vCPUs (AMD EPYC).", "PBEsol single points on r²SCAN's structures, in the DFT code, 3 runs (240 atoms): 179 to 664 s each on 16 vCPUs (AMD EPYC 9755, Intel Xeon)."]}